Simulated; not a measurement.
{"material": "P4₂/mnm FeF₂(110) on Pnma SrZnO₂(101)", "family": "junctions of semiconductors and insulators", "design": {"substrate": "SrZnO2", "film": "FeF2", "fit": 1}, "method": "One abrupt interface between two stoichiometric slabs in vacuum, at 0 K, with the film strained to the substrate. Indices are on the axes of each space group's standard setting. Each crystal was relaxed beforehand in r²SCAN+rVV10 in VASP. The learned potential PET-MAD ranked its faces and endings, and with D3 chose the arrangement, and but for magnetic metals and some other magnets set the film's thinning and inner displacements and each slab's far face, which DFT holds as they are. r²SCAN+rVV10 in our DFT code (PAW, 480 eV, dipole correction) relaxed up to 6 Å on each side of the interface, and the same atoms of each slab alone, for up to three pairs of endings. The values are those of the pair with the highest work of separation less the cost of its two cuts, which is the potential's less what the bare slabs gain in DFT. Band edges are those of the unstrained bulk crystals in HSE06, plus any spin–orbit shift from r²SCAN in VASP, lined up by the atoms' potentials in each slab's middle, and followed to the interface along any field there.", "check_against_measurements": {"summary": "The valence offsets were compared with published measurements on 103 pairs, whatever face was measured, and the conduction offsets on 40, many of them derived from measured gaps. They were 0.91 and 0.93 eV off (root mean square). Half of the valence offsets were within 0.38 eV, but 19 missed by over 1 eV, and the worst by 3.9 eV. Sorted afterwards, those with a face that is said to be made neutral by a partly filled plane, or with a warning of a field, did no better than predicting no change, and those with a gap of over 6 eV were about 1.2 eV off. The work and the dipole are unchecked. About a fifth of the library was added after this comparison: most of its magnets, ordered alloys and semimetals, every crystal of over 24 atoms, and those with Pr, Nd or a noble gas.", "properties": {"valence offset": {"bar": "missed, with a mean error in a change of 0.92 eV, against a bar of 0.35 and 1.76 for predicting no change", "least_change_taken_as_resolved": "0.95 eV"}, "conduction offset": {"bar": "missed, with a mean error in a change of 0.70 eV, against a bar of 0.35 and 1.42 for predicting no change", "least_change_taken_as_resolved": "0.95 eV"}}}, "warnings": ["HSE06 can miss a magnet's gap by over 1 eV. It makes those of iron(III)'s and chromium(III)'s oxides too wide, and those of manganese(II)'s compounds too narrow.", "Nothing tests how far the two crystals would react in time, or whether this interface could be grown. Other faces, endings or oxygen contents can give very different values."], "caution": "Some of these results are doubtful; see the notes after them.", "substrate": {"formula": "SrZnO2", "space_group": "Pnma", "lattice_lengths_A": [5.791, 3.333, 11.318], "face": "(101)", "cells_in_the_ending": 1, "outer_planes_before_relaxing": "Zn, SrO₂ at 0.6 Å, ZnO₂ at 1.2 Å, Sr at 1.9 Å", "on_the_relaxed_bare_face": "each element's outermost atom lies at a depth of 0.0 Å for Zn, 0.4 Å for O and 0.5 Å for Sr", "hse06_gap_eV": 3.86, "r2scan_rvv10_gap_without_spin_orbit_coupling_eV": 2.74, "spin_orbit_coupling_included": true, "bare_ionisation_energy_eV": 5.33, "bare_electron_affinity_eV": 1.48}, "film": {"formula": "FeF2", "space_group": "P4_2/mnm", "lattice_lengths_A": [4.618, 4.618, 3.331], "face": "(110)", "cells_in_the_ending": 1, "outer_planes_before_relaxing": "F, Fe₂F₂ at 1.3 Å, F at 2.6 Å", "on_the_relaxed_bare_face": "each element's outermost atom lies at a depth of 0.0 Å for F and 1.1 Å for Fe", "space_group_note": "The group is that without the spins. The cell was relaxed in a magnetic order of lower symmetry.", "note": "The lattice lengths are the unstrained crystal's, and the bare levels the strained film's.", "hse06_gap_eV": 3.71, "r2scan_rvv10_gap_without_spin_orbit_coupling_eV": 1.29, "spin_orbit_coupling_included": false, "bare_ionisation_energy_eV": 6.49, "bare_electron_affinity_eV": 2.78}, "fit": "2 cells of FeF₂(110) on 1 of SrZnO₂(101), with [001] along [010], in 42.4 Å² and 148 atoms; the film is strained by +0.1% and −2.7% in the plane and +0.6% along its normal", "values": {"valence_offset_eV": 0.4, "conduction_offset_eV": 0.25, "work_of_separation_J_per_m2": 1.19, "shortest_distance_across_A": 1.91, "interface_dipole_eV": 1.56, "alignment": "staggered (type II), with the lower conduction edge in SrZnO₂ and the higher valence edge in FeF₂"}, "standard_errors": {}, "definitions": {"valence_offset_eV": "The film's valence edge less the substrate's.", "conduction_offset_eV": "The film's conduction edge less the substrate's.", "work_of_separation_J_per_m2": "The energy to part the interface into two relaxed slabs, with the film still strained.", "shortest_distance_across_A": "The shortest distance between an atom of the substrate and one of the film.", "interface_dipole_eV": "How far joining raises the film's levels against the substrate's, from where a common vacuum level puts them."}, "search": ["the learned potential PET-MAD, with D3's dispersion, relaxed 32 placings of 2 pairs of endings, and has a work of separation of 1.20 J/m² for this one", "SrZnO₂ ends, before relaxing and in one cell of its face, in Zn, SrO₂ at 0.6 Å, ZnO₂ at 1.2 Å, Sr at 1.9 Å", "FeF₂ ends, before relaxing and in one cell of its face, in F, Fe₂F₂ at 1.3 Å, F at 2.6 Å", "the potential has no spin, and was given Zn in place of Fe"], "other_endings": ["in the same DFT with SrZnO₂ ending in Sr, ZnO₂ at 0.7 Å, SrO₂ at 1.3 Å, Zn at 1.9 Å, which ranks 0.36 J/m² behind: valence offset +0.33 eV, conduction offset +0.18 eV, dipole +1.73 eV and work of separation 0.87 J/m², with a bare ionisation energy of 5.09 eV for SrZnO₂ and Fe–O nearest across (its joined cell's furthest atom, of O, moved 0.59 Å; less sure, for a field in a slab and states deep in a bare slab's gap)"], "bonding": "shortest distance across 1.91 Å (Fe–O, the film's atom first); contacts within 1.17 times their covalent radii and 0.7 Å of both atoms' shortest: Fe–O 2.4 per nm² at 1.91 Å, F–Sr 4.7 per nm² at 2.46–2.83 Å", "magnetism": ["bulk FeF₂ is antiferromagnetic, with 3.7 µB on Fe, which came lowest from 7 collinear starts in VASP's r²SCAN before it was relaxed; longer and non-collinear orders weren't tried, and the real crystal's may differ", "in our DFT code's spheres, which differ from VASP's, its magnetic atoms nearest the interface have 3.2 to 3.4 µB on Fe, against 3.3 to 3.5 µB on Fe at the bare face; inside the slab they have 3.4 µB on Fe", "FeF₂'s cells are counted as magnetic ones, and its slab's moments needn't cancel", "with spins started as in the bulk, the joined cell has −0.3 µB, and its parts −0.5"], "moments_of_the_structures_atoms_bohr_magnetons": [-0.0, -0.0, 0.0, -0.0, 0.0, 0.0, -0.0, 0.0, 0.0, 0.0, -0.0, -0.0, -0.0, -0.0, -0.0, -0.0, 0.0, -0.0, 0.0, -0.0, 0.0, 0.0, 0.0, 0.0, 0.0, -0.0, -0.0, 0.0, 0.0, 0.0, -0.0, 0.0, 0.0, 0.0, 0.0, 0.0, 0.0, 0.0, 0.0, 0.0, 0.0, 0.0, 0.0, 0.0, 0.0, 0.0, -0.0, 0.0, 0.0, 0.0, 0.0, 0.0, 0.0, 0.0, 0.0, 0.0, -0.0, 0.0, 0.0, 0.0, 0.0, 0.12, 0.0, 0.0, -0.1, 3.28, -3.44, 0.01, 0.01, 0.02, 0.02, 3.37, -3.35, 0.0, 0.0, -0.01, -0.01, 3.4, -3.36, 0.01, 0.01, -0.01, -0.0, 3.4, -3.36, 0.01, 0.01, -0.01, -0.01, 3.4, -3.36, 0.01, 0.0, -0.0, 0.01, 3.37, -3.37, 0.01, -0.0, -0.04, -0.0, 3.32, -3.36, 0.02, -0.01, -0.06, -0.1, 3.28, -3.44, 0.01, 0.01, 0.02, 0.02, 3.37, -3.35, 0.0, 0.0, -0.01, -0.01, 3.4, -3.36, 0.01, 0.01, -0.01, -0.0, 3.4, -3.36, 0.01, 0.01, -0.01, -0.01, 3.4, -3.36, 0.0, 0.01, -0.0, -0.01, 3.38, -3.34, 0.0, 0.01, 0.02, -0.0, 3.25, -3.36, -0.0, 0.01, -0.07], "structure": {"cell_A": [[3.333, 0.0, 0.0], [0.0, 12.714, 0.0], [0.0, 0.0, 56.0]], "symbols": "Zn Sr O O O O Zn Sr Sr Zn O O O O Sr Zn Zn Sr O O O O Zn Sr Sr Zn O O O O Sr Zn Zn Sr O O O O Zn Sr Sr Zn O O O O Sr Zn Zn Sr O O O O Zn Sr Sr Zn O O O O Sr Zn F Fe Fe F F F F Fe Fe F F F F Fe Fe F F F F Fe Fe F F F F Fe Fe F F F F Fe Fe F F F F Fe Fe F F F F Fe Fe F F F F Fe Fe F F F F Fe Fe F F F F Fe Fe F F F F Fe Fe F F F F Fe Fe F F F F Fe Fe F F F", "substrate_atoms": 64, "positions_from_the_learned_potential_A": [[2.5, 7.34, 6.75], [2.5, 0.73, 7.29], [2.5, 5.58, 7.32], [0.83, 8.26, 7.14], [0.83, 11.75, 7.66], [0.83, 2.61, 7.63], [2.5, 3.74, 7.73], [2.5, 9.91, 8.28], [0.83, 6.05, 9.1], [0.83, 12.22, 9.61], [2.5, 0.56, 9.81], [2.5, 4.25, 9.79], [2.5, 7.74, 10.14], [0.83, 10.41, 10.27], [0.83, 2.43, 10.37], [0.83, 8.5, 10.86], [2.5, 4.74, 11.66], [2.5, 10.81, 12.18], [2.5, 2.81, 12.27], [0.83, 5.5, 12.41], [0.83, 8.9, 12.78], [0.83, 12.67, 12.82], [2.5, 1.01, 13.0], [2.5, 7.11, 13.54], [0.83, 3.44, 14.16], [0.83, 9.54, 14.7], [2.5, 10.59, 14.88], [2.5, 1.65, 14.92], [2.5, 5.05, 15.3], [0.83, 7.74, 15.44], [0.83, 12.45, 15.52], [0.83, 5.81, 16.05], [2.5, 2.11, 16.81], [2.5, 8.18, 17.34], [2.5, 0.17, 17.42], [0.83, 2.86, 17.56], [0.83, 6.27, 17.94], [0.83, 10.03, 17.98], [2.5, 11.09, 18.16], [2.5, 4.47, 18.7], [0.83, 0.81, 19.32], [0.83, 6.9, 19.86], [2.5, 7.95, 20.04], [2.5, 11.72, 20.08], [2.5, 2.41, 20.45], [0.83, 5.1, 20.59], [0.83, 9.81, 20.68], [0.83, 3.16, 21.22], [2.5, 12.2, 21.98], [2.5, 5.51, 22.5], [2.5, 10.28, 22.56], [0.84, 0.35, 22.54], [0.84, 3.59, 23.12], [0.83, 7.42, 22.96], [2.5, 8.47, 23.22], [2.51, 1.89, 23.74], [0.84, 10.77, 24.55], [0.82, 4.24, 25.19], [2.48, 5.32, 25.01], [2.5, 8.95, 25.16], [2.52, 12.63, 25.25], [0.79, 2.52, 26.1], [0.83, 7.21, 25.55], [0.86, 0.61, 26.02], [0.83, 11.94, 49.25], [0.82, 2.41, 47.9], [2.49, 11.95, 48.19], [2.49, 9.94, 48.1], [2.49, 1.24, 48.11], [0.81, 11.95, 46.73], [0.81, 2.4, 45.97], [0.81, 11.94, 44.78], [2.48, 2.41, 44.68], [2.48, 0.48, 44.72], [2.48, 10.7, 44.73], [0.81, 2.41, 43.46], [0.81, 11.94, 42.78], [0.81, 2.41, 41.47], [2.48, 11.94, 41.47], [2.48, 10.0, 41.48], [2.48, 1.18, 41.47], [0.81, 11.94, 40.17], [0.81, 2.41, 39.49], [0.81, 11.94, 38.19], [2.48, 2.41, 38.19], [2.48, 0.46, 38.19], [2.48, 10.71, 38.19], [0.81, 2.41, 36.89], [0.81, 11.94, 36.21], [0.81, 2.41, 34.9], [2.48, 11.94, 34.9], [2.48, 10.0, 34.91], [2.48, 1.18, 34.9], [0.81, 11.94, 33.6], [0.81, 2.41, 32.92], [0.82, 11.96, 31.68], [2.47, 2.4, 31.53], [2.49, 0.46, 31.58], [2.49, 10.68, 31.59], [0.79, 2.34, 30.2], [0.86, 11.9, 29.71], [0.77, 2.58, 28.08], [2.53, 11.95, 28.51], [2.59, 9.95, 28.52], [2.48, 1.12, 28.12], [0.87, 11.63, 27.26], [0.83, 5.59, 49.25], [0.82, 8.77, 47.9], [2.49, 5.59, 48.19], [2.49, 3.59, 48.1], [2.49, 7.59, 48.11], [0.81, 5.6, 46.73], [0.81, 8.76, 45.97], [0.81, 5.59, 44.78], [2.48, 8.77, 44.68], [2.48, 6.83, 44.72], [2.48, 4.34, 44.73], [0.81, 8.77, 43.46], [0.81, 5.59, 42.78], [0.81, 8.77, 41.47], [2.48, 5.59, 41.47], [2.48, 3.64, 41.48], [2.48, 7.53, 41.47], [0.81, 5.59, 40.17], [0.81, 8.77, 39.49], [0.81, 5.59, 38.19], [2.48, 8.77, 38.19], [2.48, 6.82, 38.19], [2.48, 4.36, 38.19], [0.81, 8.77, 36.89], [0.81, 5.59, 36.21], [0.81, 8.77, 34.9], [2.48, 5.59, 34.9], [2.48, 3.64, 34.91], [2.48, 7.53, 34.9], [0.81, 5.59, 33.6], [0.81, 8.77, 32.92], [0.79, 5.58, 31.68], [2.48, 8.75, 31.77], [2.46, 6.82, 31.71], [2.45, 4.35, 31.49], [0.83, 8.66, 30.42], [0.76, 5.89, 29.72], [0.9, 8.89, 28.54], [2.41, 5.61, 28.51], [2.43, 3.67, 28.52], [2.31, 7.61, 27.92], [0.74, 5.5, 27.33]], "relaxed_positions_A": [[2.5, 7.34, 6.75], [2.5, 0.73, 7.29], [2.5, 5.58, 7.32], [0.83, 8.26, 7.14], [0.83, 11.75, 7.66], [0.83, 2.61, 7.63], [2.5, 3.74, 7.73], [2.5, 9.91, 8.28], [0.83, 6.05, 9.1], [0.83, 12.22, 9.61], [2.5, 0.56, 9.81], [2.5, 4.25, 9.79], [2.5, 7.74, 10.14], [0.83, 10.41, 10.27], [0.83, 2.43, 10.37], [0.83, 8.5, 10.86], [2.5, 4.74, 11.66], [2.5, 10.81, 12.18], [2.5, 2.81, 12.27], [0.83, 5.5, 12.41], [0.83, 8.9, 12.78], [0.83, 12.67, 12.82], [2.5, 1.01, 13.0], [2.5, 7.11, 13.54], [0.83, 3.44, 14.16], [0.83, 9.54, 14.7], [2.5, 10.59, 14.88], [2.5, 1.65, 14.92], [2.5, 5.05, 15.3], [0.83, 7.74, 15.44], [0.83, 12.45, 15.52], [0.83, 5.81, 16.05], [2.5, 2.11, 16.81], [2.5, 8.18, 17.34], [2.5, 0.17, 17.42], [0.83, 2.86, 17.56], [0.83, 6.27, 17.94], [0.83, 10.03, 17.98], [2.5, 11.09, 18.16], [2.5, 4.47, 18.7], [0.83, 0.81, 19.32], [0.83, 6.9, 19.86], [2.5, 7.95, 20.04], [2.5, 11.72, 20.08], [2.5, 2.41, 20.45], [0.83, 5.1, 20.59], [0.83, 9.81, 20.68], [0.83, 3.18, 21.18], [2.5, 12.18, 21.96], [2.5, 5.53, 22.47], [2.5, 10.28, 22.59], [0.83, 0.31, 22.57], [0.83, 3.59, 23.11], [0.83, 7.42, 22.99], [2.5, 8.46, 23.24], [2.5, 1.87, 23.64], [0.83, 10.78, 24.53], [0.82, 4.25, 25.11], [2.49, 5.33, 24.99], [2.49, 8.96, 25.2], [2.5, 12.67, 25.25], [0.81, 2.55, 26.12], [0.83, 7.2, 25.53], [0.84, 0.62, 25.98], [0.82, 11.95, 49.3], [0.81, 2.42, 47.95], [2.48, 11.95, 48.24], [2.48, 9.95, 48.15], [2.48, 1.24, 48.16], [0.8, 11.95, 46.78], [0.81, 2.41, 46.02], [0.8, 11.95, 44.83], [2.47, 2.41, 44.73], [2.47, 0.48, 44.77], [2.47, 10.7, 44.78], [0.8, 2.41, 43.51], [0.8, 11.95, 42.83], [0.8, 2.41, 41.52], [2.47, 11.95, 41.52], [2.47, 10.0, 41.53], [2.47, 1.18, 41.52], [0.8, 11.95, 40.22], [0.8, 2.41, 39.54], [0.8, 11.95, 38.24], [2.47, 2.41, 38.24], [2.47, 0.47, 38.24], [2.47, 10.71, 38.24], [0.8, 2.41, 36.94], [0.8, 11.95, 36.26], [0.8, 2.41, 34.95], [2.47, 11.95, 34.95], [2.47, 10.0, 34.96], [2.47, 1.18, 34.95], [0.8, 11.95, 33.65], [0.8, 2.41, 32.97], [0.81, 11.96, 31.69], [2.47, 2.4, 31.51], [2.48, 0.48, 31.68], [2.48, 10.68, 31.66], [0.8, 2.34, 30.2], [0.83, 11.96, 29.74], [0.8, 2.53, 28.03], [2.5, 11.94, 28.45], [2.5, 9.97, 28.61], [2.46, 1.15, 28.21], [0.83, 11.59, 27.24], [0.82, 5.59, 49.3], [0.81, 8.77, 47.95], [2.48, 5.59, 48.24], [2.48, 3.59, 48.15], [2.48, 7.6, 48.16], [0.8, 5.6, 46.78], [0.81, 8.76, 46.02], [0.8, 5.59, 44.83], [2.47, 8.77, 44.73], [2.47, 6.84, 44.77], [2.47, 4.34, 44.78], [0.8, 8.77, 43.51], [0.8, 5.59, 42.83], [0.8, 8.77, 41.52], [2.47, 5.59, 41.52], [2.47, 3.65, 41.53], [2.47, 7.54, 41.52], [0.8, 5.59, 40.22], [0.8, 8.77, 39.54], [0.8, 5.59, 38.24], [2.47, 8.77, 38.24], [2.47, 6.82, 38.24], [2.47, 4.36, 38.24], [0.8, 8.77, 36.94], [0.8, 5.59, 36.26], [0.8, 8.77, 34.95], [2.47, 5.59, 34.95], [2.47, 3.65, 34.96], [2.47, 7.54, 34.95], [0.8, 5.59, 33.65], [0.8, 8.77, 32.97], [0.8, 5.58, 31.69], [2.47, 8.76, 31.72], [2.46, 6.83, 31.79], [2.46, 4.34, 31.56], [0.8, 8.66, 30.41], [0.79, 5.9, 29.75], [0.83, 8.83, 28.48], [2.46, 5.61, 28.48], [2.46, 3.68, 28.55], [2.48, 7.62, 27.93], [0.8, 5.52, 27.31]], "largest_force_eV_per_A": 0.05}, "notes_on_the_results": {"warnings": ["The slab of FeF₂ carries a field, by which its levels are put 0.23 eV higher at the interface than in its middle. The values are less sure for that.", "Alone, the slab of FeF₂ has states deep in its gap, as a face that isn't fully reconstructed does. Its bare levels, the dipole and the work may therefore be far from a real surface's, and so may the line-up where the crystals hardly bond.", "The joined cell has next to no gap in r²SCAN, so the offsets depend on how the states there are filled.", "FeF₂'s d shells can be filled in several ways of nearly equal energy, and no lower one was sought, in the bulk or in a slab. Its gap and the work are less sure for that."]}, "run_times": ["structure search with the learned potential PET-MAD and D3 (148 atoms): 620 s on 16 vCPUs (AMD EPYC).", "r²SCAN+rVV10 potentials and edges of a bulk crystal in our DFT code, 2 runs (6 to 16 atoms): 6 to 10 s each on 16 vCPUs (AMD EPYC, Intel Xeon).", "HSE06 band edges of a bulk crystal in our DFT code, 2 runs (6 to 16 atoms): 8 to 11 s each on 16 vCPUs (AMD EPYC).", "r²SCAN+rVV10 relaxation of a slab in our DFT code, 6 runs (64 to 148 atoms): 66 to 4,074 s each on 16 vCPUs (AMD EPYC, Intel Xeon).", "r²SCAN+rVV10 single point of a slab in our DFT code, 5 runs (64 to 148 atoms): 26 to 926 s each on 16 vCPUs (AMD EPYC)."]}